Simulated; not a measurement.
{"property": "binding of a point defect to a dislocation", "host": "Ir", "host_structure": "fcc", "dislocation": "1/2⟨110⟩ edge dislocation", "burgers_vector": "1/2⟨110⟩, 2.71 Å long", "line": "⟨112⟩", "glide_plane": "{111}", "defect": "Cu in place of Ir", "series": ["Substitutes for Ir, and its vacancy, at the 1/2⟨110⟩ edge dislocation in Ir, by defect", "Cu in place of Ir at the dislocations of Ir, by dislocation", "Substitutional Cu at the 1/2⟨110⟩ edge dislocation in fcc elements, by host"], "definition": "The defect's energy in the perfect crystal less that at its best place found at the core, each over the same cell without it, so that a positive value means attraction. The defect is defined by the atoms added and removed, and may take any shape.", "cell": "A periodic cell of 744 atoms, 9.4 Å long along the line, has two straight dislocations of opposite sign. Each lies 24 Å from the nearest other, and the cell was strained to cancel its mean normal stresses across the line, which leaves shear stresses of up to 1.7 GPa. Like dislocations repeat every 42 Å on a glide plane, which makes a split or spread core narrower than a lone one. One dislocation takes the defect.", "method": "Plane-wave PAW DFT in our DFT code, at 0 K, with no vibrations or spin–orbit coupling. Every run has a cutoff of 330 eV (the middle of its fade, and below the program's default for many elements), with our DFT code's larger frozen core for Ir, and Gaussian smearing of 0.25 eV. PBEsol relaxed the structures, at its own lattice. The values in r²SCAN and RPBE are single points on those, scaled to each one's own volume. Each supercell's energy follows our DFT code's search for lower electronic states, magnetic ones included. The reference is a perfect supercell of 288 atoms with the same length along the line. Forces are under 0.02 eV/Å, with the atoms over 11 Å across the line from the defect held, on a 1×1×2 k-mesh that is shifted by a quarter step. Half-shifted meshes of 2×2×7 and 3×3×7 in the two cells, run from the same moments with no new search, change PBEsol's binding by -0.02 eV, which is added to each method's value. They also decide between places within 0.08 eV.", "search": "At the core the learned potential PET-MAD made 47 relaxations, from unlike sites and from random leaps. DFT relaxed 6 structures: the lowest of those and some sites picked for their strain or bonding. The perfect crystal was searched likewise, with 1 in DFT.", "known_errors": "This kind of calculation narrowly missed its check against measurements. r²SCAN gave 9 of 13 bindings within a factor of 1.5 (median error 18%), while H in Al, N in Fe, O in Ta and Ag in Al were 36 to 70% too weak. Differences between like cases had 13 of 16 signs right, but a median error of 53%, where 50% was allowed. That covers only the hosts Al, Fe, Ni, Cu, Ag, Ta and W. In a test with embedded-atom potentials, this cell bound a vacancy 16% more strongly in Al and 26% more strongly in Cu than a cell over twice as wide. In 5 DFT repeats, a line at least half as long again changed the binding by 0.015 eV (3%) on average. In 11 random cases, a search twice as wide and from another seed changed none by over 0.03 eV (3%). On nine bindings in Al, Cu, Mo and W, eight of them in smaller cells, r²SCAN in VASP differed by 0.012 eV (2%) on average, and by at most 0.035 eV (9%). On 27 in Al, Nb and Ta it differed by 0.029 eV (4%) on average, and most for Fe, whose moments differed too: by 0.12 eV (14%) in Ta, and by 0.23 eV in Nb, where our DFT code found no binding. In 58 tests of r²SCAN, PBEsol and RPBE on small cells, these settings gave forces within 0.5% of those at 600 eV with the default cores.", "binding_energy_eV": {"PBEsol": 0.59, "r²SCAN": 0.61, "RPBE": 0.51}, "agreement": "All find attraction. They span 0.10 eV, or 18% of their mean size.", "by_place": {"about": "PBEsol's binding at each unlike place that it relaxed, on the relaxations' mesh, plus the finer meshes' change of the best place's binding. So the other rows can be 0.1 eV off.", "columns": ["x from the core's middle (Å)", "y", "the clean site's volume (% over the crystal's)", "nearest atoms", "binding (eV)"], "rows": [[-1.5, -1.0, -1.8, "12 Ir at 2.51–3.09 Å", 0.59], [2.4, -1.0, -1.9, "11 Ir at 2.52–2.78 Å", 0.59], [-4.0, -1.0, -2.1, "11 Ir at 2.51–2.76 Å", 0.54], [-3.2, 1.3, 8.3, "12 Ir at 2.59–3.08 Å", 0.39], [3.7, -3.2, -3.4, "12 Ir at 2.58–2.76 Å", 0.23], [18.2, -0.3, 0.0, "12 Ir at 2.69–2.72 Å", 0.01, "between the dislocations"]]}, "structures_in_PBEsol": {"about": "Of the main states. Atoms are given in Å from the guest, with z along the line, and at the core y normal to {111}. The crystal's nearest neighbours are 2.71 Å apart. A Löwdin charge depends on its basis, and suits only a comparison of the two places.", "clean_core": {"atoms_unlike_the_crystal's_by_common_neighbour_analysis_in_4.69_ang_of_line": {"hcp": 8, "other": 9}}, "at_the_core": {"ang_from_the_core's_middle": 1.8, "side": "the extra half-plane's (compressed)", "clean_site's_Voronoi_volume_percent_over_the_crystal's": -1.8, "nearest_atoms": "12 Ir at 2.51–3.09 Å", "ang_off_its_site": 0.02, "host_atoms_that_moved_over_0.3_bonds": 0, "Lowdin_charge_e": 0.55, "moment_added_to_the_cell_muB": 0.0, "atoms": ["Cu 0.00 0.00 0.00", "Ir -2.51 0.02 0.09", "Ir 2.51 0.01 0.00", "Ir -0.24 2.24 1.23", "Ir -1.27 -0.01 -2.29", "Ir 1.26 0.03 2.32", "Ir 1.26 -2.24 -0.69", "Ir -1.32 -2.24 -0.68", "Ir 1.27 0.04 -2.37", "Ir -1.29 -0.03 2.42", "Ir -0.03 -2.24 1.66", "Ir 1.28 2.28 -1.05", "Ir -1.72 2.29 -1.14", "Ir 2.69 2.27 1.29", "Ir -0.03 -2.23 -3.03", "Ir 2.55 -2.23 1.64", "Ir -2.62 -2.18 1.67"]}, "in_the_perfect_crystal": {"nearest_atoms": "12 Ir at 2.70–2.71 Å", "ang_off_its_site": 0.0, "host_atoms_that_moved_over_0.3_bonds": 0, "Lowdin_charge_e": 0.56, "moment_added_to_the_cell_muB": 0.0, "atoms": ["Cu 0.00 0.00 0.00", "Ir 1.35 0.00 2.34", "Ir -1.35 0.00 -2.34", "Ir 1.35 -2.21 -0.78", "Ir -1.35 2.21 0.78", "Ir 0.00 -2.21 1.56", "Ir 0.00 2.21 -1.56", "Ir 1.35 0.00 -2.34", "Ir -1.35 0.00 2.34", "Ir 2.71 0.00 0.00", "Ir -2.71 0.00 0.00", "Ir -1.35 -2.21 -0.78", "Ir 1.35 2.21 0.78", "Ir -2.70 -2.20 1.56", "Ir 2.70 -2.20 1.56", "Ir 2.70 2.21 -1.56", "Ir -2.70 2.21 -1.56", "Ir 0.00 -2.20 -3.12", "Ir 0.00 2.20 3.12"]}}, "run_times": ["PBEsol relaxation of the host alone in the dipole's cell, with a search for lower electronic states, in our DFT code (744 atoms): 332 s on one H200.", "a search of a defect's sites and shapes, with the learned potential PET-MAD, 2 runs (288 to 744 atoms): 124 to 307 s each on 16 vCPUs (AMD EPYC).", "PBEsol relaxation of the defect in the dipole's cell, with a search for lower electronic states, in our DFT code, 6 runs (744 atoms): 307 to 338 s each on one H200.", "PBEsol single point of the host alone in the dipole's cell, on a finer mesh, in our DFT code (744 atoms): 432 s on one H100.", "PBEsol single point of the defect in the dipole's cell, on a finer mesh, in our DFT code, 3 runs (744 atoms): 307 to 328 s each on one H200.", "r²SCAN single point of the defect in the dipole's cell, with a search for lower electronic states, in our DFT code (744 atoms): 448 s on one H100.", "r²SCAN single point of the host alone in the dipole's cell, with a search for lower electronic states, in our DFT code (744 atoms): 437 s on one H100.", "RPBE single point of the defect in the dipole's cell, with a search for lower electronic states, in our DFT code (744 atoms): 301 s on one H100.", "RPBE single point of the host alone in the dipole's cell, with a search for lower electronic states, in our DFT code (744 atoms): 259 s on one H100.", "PBEsol relaxation of the host alone in the perfect supercell, with a search for lower electronic states, in our DFT code (288 atoms): 1,248 s on 16 vCPUs (AMD EPYC).", "PBEsol relaxation of the defect in the perfect supercell, with a search for lower electronic states, in our DFT code (288 atoms): 1,900 s on 16 vCPUs (AMD EPYC).", "PBEsol single point of the host alone in the perfect supercell, on a finer mesh, in our DFT code (288 atoms): 49 s on one H200.", "PBEsol single point of the defect in the perfect supercell, on a finer mesh, in our DFT code (288 atoms): 51 s on one H200.", "r²SCAN single point of the defect in the perfect supercell, with a search for lower electronic states, in our DFT code (288 atoms): 2,626 s on 16 vCPUs (AMD EPYC).", "r²SCAN single point of the host alone in the perfect supercell, with a search for lower electronic states, in our DFT code (288 atoms): 2,017 s on 16 vCPUs (AMD EPYC).", "RPBE single point of the defect in the perfect supercell, with a search for lower electronic states, in our DFT code (288 atoms): 1,444 s on 16 vCPUs (AMD EPYC).", "RPBE single point of the host alone in the perfect supercell, with a search for lower electronic states, in our DFT code (288 atoms): 1,355 s on 16 vCPUs (AMD EPYC)."]}